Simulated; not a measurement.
{"formula": "ZnAl4O7", "space_group": "C2/c", "property": "lattice thermal conductivity", "of": {"temperature_K": 300}, "method": {"name": "the phonons' Boltzmann equation with three-phonon, four-phonon and isotope scattering, and wave-like tunnelling between branches, on forces from r²SCAN", "program": "The DFT code, phono3py 4.13 and FourPhonon 1.3, with our own scripts for the force constants", "known_error": "In our test of r²SCAN near 300 K on 44 crystals that are bonded in three dimensions, it lay typically 13% above single crystals' measured values and 50% above polycrystals', and one in ten was off by a factor of 2."}, "notes": ["The crystal is taken as perfectly ordered, and any mixing of its elements on one kind of site, as in a solid solution, would usually lower the conductivity, and greatly if their masses differ widely.", "The conductivity is a mean over directions, for the perfect lattice as it is at 0 K, whether or not that survives to this temperature.", "The force constants were fitted to the forces in 70 randomly displaced supercells, with Born charges found by perturbation theory with r²SCAN.", "The strongest bonds set the cubic forces' share, which says little of a loosely held atom.", "The carriers' medians are weighted by the heat that each mode carries, and that of the free path needn't be the product of the other two. These medians follow whichever modes still carry the heat, so more scattering can raise them.", "The carriers' speed along a direction is only its part that way, and the figures that name no direction are of the mean.", "Branches are counted from the lowest at each wavevector.", "The phonons' mesh has 270 wavevectors, and a listed mode's share of the heat is that of all its equivalent wavevectors together. The modes nearest Γ also stand for the longer waves that the mesh misses, so their shares, and those of the lowest frequencies, depend on the mesh. The four-phonon rates are sampled at random, so the lifetime and share of a mode that is scattered mostly that way can be far off.", "Tunnelling between branches is in the conductivity, and is left out of the shares of the heat and of the medians.", "The grains' walls are taken to scatter every phonon. The values by axis within one grain have the bulk crystal's tunnelling.", "An element's sites are numbered in the order in which the structure lists them.", "Wavevectors q are in the reciprocal axes of the conventional cell.", "The remaining notes are on the crystal's structure and ground state.", "The gap in r²SCAN is typically 20 to 30% too narrow, by our tests."], "caution": "Some of these results are doubtful; see the notes after them.", "values": {"conductivity_W_per_m_K": 4.4, "conductivity_by_axis_W_per_m_K": {"a": 3.6, "b": 3.2, "c": 5.8}, "principal_conductivities_W_per_m_K": [3.2, 3.5, 6.5], "isotopically_pure_conductivity_W_per_m_K": 4.4, "conductivity_in_100_nm_grains_W_per_m_K": 3.1, "conductivity_by_axis_within_one_100_nm_grain_W_per_m_K": {"a": 2.7, "b": 2.3, "c": 4.0}, "frequency_below_which_heat_is_carried_in_100_nm_grains_cm-1": {"50%": 119, "90%": 454}, "percent_of_heat_by_the_lowest_three_branches_in_100_nm_grains": 49, "lattice_thermal_diffusivity_mm2_per_s": 1.8, "isochoric_heat_capacity_MJ_per_m3_K": 2.42, "heat_carriers": {"median_free_path_nm": 35, "median_speed_km_per_s": 3.7, "median_lifetime_ps": 7.1, "percent_of_heat_capacity_that_carries_half_the_heat": 0.31}, "heat_carriers_along_the_best_direction": {"median_speed_km_per_s": 3.9, "median_lifetime_ps": 13, "percent_of_heat_capacity_that_carries_half_the_heat": 0.14}, "heat_carriers_along_the_worst_direction": {"median_speed_km_per_s": 2.5, "median_lifetime_ps": 7.9, "percent_of_heat_capacity_that_carries_half_the_heat": 0.11}, "frequency_below_which_heat_is_carried_cm-1": {"50%": 65, "90%": 369}, "percent_of_heat_by_frequency_cm-1": {"0 to 100": 66, "100 to 200": 10, "200 to 300": 10, "300 to 400": 6, "400 to 500": 3, "500 to 600": 2, "over 600": 4}, "percent_of_heat_by_branch": {"1": 19, "2": 39, "3": 9, "4": 1, "5": 1, "6": 1, "7 to 72": 31}, "modes_that_carry_the_most_heat": [{"branch": 2, "at": "q = (1/3, 0, 0)", "equivalent_wavevectors": 2, "frequency_cm-1": 35, "speed_km_per_s": 4.4, "lifetime_ps": 67, "percent_of_heat": 8.2}, {"branch": 2, "at": "q = (0, 0, 1/9)", "equivalent_wavevectors": 2, "frequency_cm-1": 38, "speed_km_per_s": 5.0, "lifetime_ps": 53, "percent_of_heat": 7.1}, {"branch": 1, "at": "q = (1/3, 0, −1/9)", "equivalent_wavevectors": 2, "frequency_cm-1": 28, "speed_km_per_s": 3.3, "lifetime_ps": 93, "percent_of_heat": 6.3}, {"branch": 2, "at": "q = (0, 1/5, 0)", "equivalent_wavevectors": 2, "frequency_cm-1": 39, "speed_km_per_s": 5.2, "lifetime_ps": 34, "percent_of_heat": 4.8}, {"branch": 2, "at": "q = (0, 1/5, 1/9)", "equivalent_wavevectors": 4, "frequency_cm-1": 46, "speed_km_per_s": 4.9, "lifetime_ps": 17, "percent_of_heat": 3.8}, {"branch": 1, "at": "q = (0, 1/5, 0)", "equivalent_wavevectors": 2, "frequency_cm-1": 19, "speed_km_per_s": 2.5, "lifetime_ps": 80, "percent_of_heat": 2.6}, {"branch": 3, "at": "q = (1/3, 1/5, 0)", "equivalent_wavevectors": 4, "frequency_cm-1": 90, "speed_km_per_s": 6.5, "lifetime_ps": 6.1, "percent_of_heat": 2.6}, {"branch": 3, "at": "q = (0, 1/5, 0)", "equivalent_wavevectors": 2, "frequency_cm-1": 57, "speed_km_per_s": 7.2, "lifetime_ps": 9.2, "percent_of_heat": 2.6}], "heat_capacity_weighted_anharmonic_linewidth_percent_of_frequency": 3.7, "that_linewidth_without_four_phonon_scattering_percent": 2.4, "cubic_forces_at_classical_thermal_displacements_percent_of_harmonic": 13, "four_phonon_percent_of_heat_carrying_phonons_scattering": 25, "tunnelling_percent_of_conductivity": 19}, "structure": {"cell": {"a": 12.597, "b": 8.923, "c": 5.134, "beta": 109.3}, "sites": [["Zn", "4e", 0, 0.18, 0.25], ["Al", "8f", 0.1127, 0.4368, 0.6646], ["Al", "8f", 0.1564, 0.087, 0.8236], ["O", "4e", 0, 0.4706, 0.25], ["O", "8f", 0.108, 0.2434, 0.61], ["O", "8f", 0.1091, 0.0705, 0.1068], ["O", "8f", 0.1957, 0.4419, 0.0324]], "relaxed_in": "r²SCAN", "starting_structure": "a guess, made by putting other elements into another crystal's structure, and relaxing or resizing it with learned potentials"}, "ground_state": {"method": "r²SCAN", "program": "dft", "energy_above_hull_meV_per_atom": 88, "magnetic_order": "none"}, "notes_on_the_results": {"notes": ["The direction of the lowest principal value lies along b.", "The conductivity would be 40% higher without four-phonon scattering, and 1% lower in the relaxation-time approximation.", "Our own correction for the longest sound waves, which phono3py's mesh samples poorly, gives 16% of the conductivity.", "Tunnelling isn't calculated again for the mean values without four-phonon scattering, with one isotope of each element and in grains, but is held at 0.82 W/(m K).", "By the fitted force constants, the lowest optical mode at Γ is 97 cm⁻¹, with 70% of its kinetic energy on O (61% on O1) and 29% on Al (28% on Al1); and the lowest mode of the waves that double the cell, at the zone-boundary point q = (1, 0, 0), is 58 cm⁻¹, with 39% of its kinetic energy on O (15% on O3 and 15% on O4), 32% on Zn and 30% on Al (20% on Al2).", "The widths and the four-phonon share may be too high, and the conductivity too low, since the crystal has stiff bonds, with phonons up to 971 cm⁻¹, and where such bonds swing, as in a molecular ion, this method can overstate four-phonon scattering.", "A separate calculation of its harmonic spectrum, by frozen waves, found no imaginary mode at its own wavevectors."]}, "run_times": {"this_property": ["Drawing of randomly displaced supercells: 4 s on 4 vCPUs (AMD EPYC).", "r²SCAN single point, 72 runs: from 6 s (120 atoms, 2 k-points) to 32 s (120 atoms, 2×2×2 k-mesh) on 16 vCPUs (AMD EPYC), summing to 18 min.", "r²SCAN single point, 2 runs (72 atoms, 3 k-points): 15 to 17 s each on 4 vCPUs (AMD EPYC).", "r²SCAN DFPT permittivity and Born charges with their ground state (24 atoms, 36 k-points, further k-points of its own for the field's response): 15 s on 16 vCPUs (AMD EPYC).", "phono3py and FourPhonon, phonon Boltzmann transport with three-phonon scattering and randomly sampled four-phonon processes, after a fit of force constants to given forces (24 atoms, 270 three-phonon q-points): 7.1 min on 16 vCPUs (Intel Xeon).", "Together these used 6.7 vCPU-hours."]}}